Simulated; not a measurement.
{"material": "R-3m GeSb₂Te₄(0001) on R-3m YOF(0001)", "family": "junctions of semiconductors and insulators", "design": {"substrate": "YOF", "film": "GeSb2Te4", "fit": 1}, "method": "One abrupt interface between two stoichiometric slabs in vacuum, at 0 K, with the film strained to the substrate. Indices are on the axes of each space group's standard setting. Each crystal was relaxed beforehand in r²SCAN+rVV10 in VASP. The learned potential PET-MAD ranked its faces and endings, and with D3 chose the arrangement, and but for magnetic metals and some other magnets set the film's thinning and inner displacements and each slab's far face, which DFT holds as they are. r²SCAN+rVV10 in our DFT code (PAW, 480 eV, dipole correction) relaxed up to 6 Å on each side of the interface, and the same atoms of each slab alone, for up to three pairs of endings. The values are those of the pair with the highest work of separation less the cost of its two cuts, which is the potential's less what the bare slabs gain in DFT. Band edges are those of the unstrained bulk crystals in HSE06, plus any spin–orbit shift, lined up by the atoms' potentials in each slab's middle, and followed to the interface along any field there. The spin–orbit shifts of GeSb₂Te₄ are HSE06's own, on that build. They're how far the whole zone's edges move, against the mean potential, when the coupling is turned on. The spin–orbit shifts of YOF are from r²SCAN in VASP.", "check_against_measurements": {"summary": "The valence offsets were compared with published measurements on 103 pairs, whatever face was measured, and the conduction offsets on 40, many of them derived from measured gaps. They were 0.91 and 0.93 eV off (root mean square). Half of the valence offsets were within 0.38 eV, but 19 missed by over 1 eV, and the worst by 3.9 eV. Sorted afterwards, those with a face that is said to be made neutral by a partly filled plane, or with a warning of a field, did no better than predicting no change, and those with a gap of over 6 eV were about 1.2 eV off. The work and the dipole are unchecked. About a fifth of the library was added after this comparison: most of its magnets, ordered alloys and semimetals, every crystal of over 24 atoms, and those with Pr, Nd or a noble gas.", "properties": {"valence offset": {"bar": "missed, with a mean error in a change of 0.92 eV, against a bar of 0.35 and 1.76 for predicting no change", "least_change_taken_as_resolved": "0.95 eV"}, "conduction offset": {"bar": "missed, with a mean error in a change of 0.70 eV, against a bar of 0.35 and 1.42 for predicting no change", "least_change_taken_as_resolved": "0.95 eV"}}}, "known_limit": "Our DFT code often warns that a k-mesh, which is shifted off Γ, lacks the crystal's symmetry. For 107 bulk crystals with that warning, the HSE06 gaps were within 0.1 eV of VASP's. Its effect on the slabs is untested.", "warnings": ["GeSb₂Te₄ is a small ordered cell, which stands for a crystal whose mixed atoms are usually disordered. Its gap and band edges may differ from a random one's by a few tenths of an eV.", "Nothing tests how far the two crystals would react in time, or whether this interface could be grown. Other faces, endings or oxygen contents can give very different values."], "caution": "Some of these results are doubtful; see the notes after them.", "substrate": {"formula": "YOF", "space_group": "R-3m", "lattice_lengths_A": [3.786, 3.786, 18.832], "face": "(0001)", "cells_in_the_ending": 1, "outer_planes_before_relaxing": "F, Y at 1.0 Å, O at 1.6 Å", "on_the_relaxed_bare_face": "each element's outermost atom lies at a depth of 0.0 Å for F, 1.1 Å for Y and 1.6 Å for O", "hse06_gap_eV": 6.66, "r2scan_rvv10_gap_without_spin_orbit_coupling_eV": 5.47, "spin_orbit_coupling_included": true, "bare_ionisation_energy_eV": 7.53, "bare_electron_affinity_eV": 0.87}, "film": {"formula": "GeSb2Te4", "space_group": "R-3m", "lattice_lengths_A": [4.26, 4.26, 41.25], "face": "(0001)", "cells_in_the_ending": 1, "outer_planes_before_relaxing": "Te, Sb at 1.7 Å", "on_the_relaxed_bare_face": "each element's outermost atom lies at a depth of 0.0 Å for Te, 1.6 Å for Sb and 5.2 Å for Ge", "note": "The lattice lengths are the unstrained crystal's, and the bare levels the strained film's.", "hse06_gap_eV": 0.12, "r2scan_rvv10_gap_without_spin_orbit_coupling_eV": 0.31, "spin_orbit_coupling_included": true, "bare_ionisation_energy_eV": 4.67, "bare_electron_affinity_eV": 4.55}, "fit": "3 cells of GeSb₂Te₄(0001) on 4 of YOF(0001), with [1-100] along [1-210], in 49.7 Å² and 114 atoms; the film is strained by +2.6% and +2.6% in the plane and −3.1% along its normal", "values": {"valence_offset_eV": 2.77, "conduction_offset_eV": -3.77, "work_of_separation_J_per_m2": 0.24, "shortest_distance_across_A": 3.2, "interface_dipole_eV": -0.09, "alignment": "straddling (type I), with the lower conduction edge in GeSb₂Te₄ and the higher valence edge in GeSb₂Te₄"}, "standard_errors": {}, "definitions": {"valence_offset_eV": "The film's valence edge less the substrate's.", "conduction_offset_eV": "The film's conduction edge less the substrate's.", "work_of_separation_J_per_m2": "The energy to part the interface into two relaxed slabs, with the film still strained.", "shortest_distance_across_A": "The shortest distance between an atom of the substrate and one of the film.", "interface_dipole_eV": "How far joining raises the film's levels against the substrate's, from where a common vacuum level puts them."}, "search": ["the learned potential PET-MAD, with D3's dispersion, relaxed 32 placings, and has a work of separation of 0.27 J/m² for this one", "YOF ends, before relaxing and in one cell of its face, in F, Y at 1.0 Å, O at 1.6 Å", "GeSb₂Te₄ ends, before relaxing and in one cell of its face, in Te, Sb at 1.7 Å"], "other_endings": [], "bonding": "shortest distance across 3.20 Å (Te–F, the film's atom first); contacts within 1.17 times their covalent radii and 0.7 Å of both atoms' shortest: none", "structure": {"cell_A": [[7.572, 0.0, 0.0], [-3.786, 6.558, 0.0], [0.0, 0.0, 57.6]], "symbols": "F Y O O Y F F Y O O Y F F Y O O Y F F Y O O Y F F Y O O Y F F Y O O Y F F Y O O Y F F Y O O Y F F Y O O Y F F Y O O Y F F Y O O Y F F Y O O Y F Te Sb Te Ge Te Sb Te Te Sb Te Ge Te Sb Te Te Sb Te Ge Te Sb Te Te Sb Te Ge Te Sb Te Te Sb Te Ge Te Sb Te Te Sb Te Ge Te Sb Te", "substrate_atoms": 72, "positions_from_the_learned_potential_A": [[1.9, 1.1, 6.7], [0.0, 2.19, 7.76], [0.0, 0.0, 8.33], [0.0, 2.19, 10.02], [5.68, 3.28, 10.58], [1.89, 1.09, 11.64], [1.89, 3.28, 12.99], [1.89, 1.09, 14.04], [0.0, 2.19, 14.6], [1.89, 1.09, 16.31], [0.0, 2.19, 16.87], [0.0, 0.0, 17.92], [0.0, 2.19, 19.31], [-1.89, 3.28, 20.35], [1.89, 1.09, 20.91], [1.89, 3.28, 22.6], [1.89, 1.09, 23.15], [-0.01, 2.15, 24.23], [0.0, 4.38, 6.7], [-1.89, 5.46, 7.76], [-1.89, 3.28, 8.33], [-1.89, 5.47, 10.02], [7.57, 0.0, 10.58], [0.0, 4.37, 11.64], [-0.0, 6.56, 12.99], [0.0, 4.37, 14.04], [-1.89, 5.46, 14.6], [-0.0, 4.37, 16.31], [-1.89, 5.46, 16.87], [-1.89, 3.28, 17.92], [-1.89, 5.46, 19.31], [3.78, 6.55, 20.34], [-0.0, 4.38, 20.91], [3.8, 0.0, 22.6], [0.0, 4.37, 23.16], [-1.85, 5.48, 24.22], [5.68, 1.1, 6.7], [3.79, 2.19, 7.76], [3.79, 0.0, 8.33], [3.79, 2.19, 10.02], [1.89, 3.28, 10.58], [5.68, 1.09, 11.64], [5.68, 3.28, 12.99], [5.68, 1.09, 14.04], [3.79, 2.19, 14.6], [5.68, 1.09, 16.31], [3.79, 2.19, 16.87], [3.79, 0.0, 17.92], [3.79, 2.19, 19.31], [1.89, 3.28, 20.34], [5.68, 1.1, 20.91], [5.68, 3.28, 22.61], [5.68, 1.09, 23.16], [3.75, 2.21, 24.24], [3.79, 4.38, 6.7], [1.89, 5.46, 7.76], [1.89, 3.28, 8.33], [1.89, 5.47, 10.02], [3.79, 0.0, 10.58], [3.79, 4.37, 11.64], [3.79, 6.56, 12.99], [3.79, 4.37, 14.04], [1.89, 5.46, 14.6], [3.79, 4.37, 16.31], [1.89, 5.46, 16.87], [1.89, 3.28, 17.92], [1.89, 5.47, 19.31], [3.79, 0.0, 20.34], [3.78, 4.37, 20.91], [3.78, 6.55, 22.6], [3.78, 4.37, 23.16], [1.89, 5.46, 24.25], [1.97, 1.01, 50.9], [0.7, 3.21, 49.26], [3.24, 3.19, 47.29], [1.96, 1.02, 45.66], [0.71, 3.19, 44.0], [-0.56, 1.02, 42.05], [1.98, 1.0, 40.4], [0.71, 3.19, 37.59], [3.22, 3.2, 35.94], [1.98, 1.01, 33.99], [0.7, 3.21, 32.34], [-0.51, 1.04, 30.72], [1.97, 1.02, 28.76], [0.74, 3.27, 27.11], [-1.81, 3.19, 50.9], [-3.08, 5.39, 49.26], [-0.55, 5.38, 47.29], [-1.83, 3.21, 45.66], [-3.07, 5.38, 44.0], [3.23, 3.2, 42.05], [-1.81, 3.19, 40.4], [-3.07, 5.38, 37.59], [-0.56, 5.39, 35.94], [-1.81, 3.19, 33.99], [-3.09, 5.39, 32.34], [3.24, 3.15, 30.72], [-1.82, 3.2, 28.74], [4.43, 5.35, 27.12], [1.97, 5.38, 50.9], [4.49, 1.02, 49.26], [-0.55, 1.01, 47.29], [1.96, 5.39, 45.66], [4.5, 1.01, 44.0], [-0.56, 5.39, 42.05], [1.98, 5.38, 40.4], [4.5, 1.01, 37.59], [-0.56, 1.02, 35.94], [1.98, 5.38, 33.99], [4.48, 1.02, 32.34], [-0.59, 5.4, 30.72], [1.97, 5.39, 28.75], [4.56, 0.97, 27.11]], "relaxed_positions_A": [[1.9, 1.1, 6.7], [0.0, 2.19, 7.76], [0.0, 0.0, 8.33], [0.0, 2.19, 10.02], [5.68, 3.28, 10.58], [1.89, 1.09, 11.64], [1.89, 3.28, 12.99], [1.89, 1.09, 14.04], [0.0, 2.19, 14.6], [1.89, 1.09, 16.31], [0.0, 2.19, 16.87], [0.0, 0.0, 17.92], [0.0, 2.19, 19.28], [-1.89, 3.28, 20.33], [1.89, 1.09, 20.89], [1.89, 3.28, 22.57], [1.89, 1.09, 23.13], [-0.01, 2.15, 24.17], [0.0, 4.38, 6.7], [-1.89, 5.46, 7.76], [-1.89, 3.28, 8.33], [-1.89, 5.47, 10.02], [7.57, 0.0, 10.58], [0.0, 4.37, 11.64], [0.0, 6.56, 12.99], [0.0, 4.37, 14.04], [-1.89, 5.46, 14.6], [0.0, 4.37, 16.31], [-1.89, 5.46, 16.87], [-1.89, 3.28, 17.92], [-1.89, 5.46, 19.28], [3.79, 6.55, 20.33], [-0.0, 4.37, 20.89], [3.79, 0.0, 22.57], [0.0, 4.37, 23.14], [-1.85, 5.47, 24.17], [5.68, 1.1, 6.7], [3.79, 2.19, 7.76], [3.79, 0.0, 8.33], [3.79, 2.19, 10.02], [1.89, 3.28, 10.58], [5.68, 1.09, 11.64], [5.68, 3.28, 12.99], [5.68, 1.09, 14.04], [3.79, 2.19, 14.6], [5.68, 1.09, 16.31], [3.79, 2.19, 16.87], [3.79, 0.0, 17.92], [3.79, 2.18, 19.28], [1.89, 3.28, 20.33], [5.68, 1.09, 20.89], [5.68, 3.28, 22.58], [5.68, 1.09, 23.14], [3.76, 2.21, 24.18], [3.79, 4.38, 6.7], [1.89, 5.46, 7.76], [1.89, 3.28, 8.33], [1.89, 5.47, 10.02], [3.79, 0.0, 10.58], [3.79, 4.37, 11.64], [3.79, 6.56, 12.99], [3.79, 4.37, 14.04], [1.89, 5.46, 14.6], [3.79, 4.37, 16.31], [1.89, 5.46, 16.87], [1.89, 3.28, 17.92], [1.89, 5.46, 19.28], [3.79, 0.0, 20.33], [3.79, 4.37, 20.89], [3.79, 6.55, 22.57], [3.78, 4.37, 23.14], [1.89, 5.46, 24.2], [1.97, 1.01, 50.92], [0.69, 3.22, 49.27], [3.23, 3.2, 47.3], [1.95, 1.03, 45.68], [0.71, 3.2, 44.02], [-0.56, 1.03, 42.06], [1.97, 1.01, 40.42], [0.71, 3.2, 37.61], [3.22, 3.21, 35.96], [1.97, 1.01, 34.01], [0.69, 3.22, 32.35], [-0.51, 1.04, 30.71], [1.96, 1.03, 28.78], [0.73, 3.26, 27.1], [-1.82, 3.2, 50.92], [-3.09, 5.4, 49.27], [-0.55, 5.39, 47.3], [-1.83, 3.22, 45.68], [-3.08, 5.39, 44.02], [3.22, 3.21, 42.06], [-1.81, 3.2, 40.42], [-3.08, 5.38, 37.61], [-0.57, 5.4, 35.96], [-1.82, 3.2, 34.01], [-3.1, 5.4, 32.35], [3.24, 3.15, 30.7], [-1.83, 3.21, 28.73], [4.43, 5.36, 27.1], [1.97, 5.39, 50.92], [4.48, 1.03, 49.27], [-0.55, 1.02, 47.3], [1.95, 5.4, 45.68], [4.49, 1.01, 44.02], [-0.56, 5.4, 42.06], [1.97, 5.38, 40.42], [4.49, 1.01, 37.61], [-0.57, 1.02, 35.96], [1.97, 5.39, 34.01], [4.48, 1.03, 32.35], [-0.59, 5.4, 30.71], [1.96, 5.4, 28.72], [4.55, 0.97, 27.09]], "largest_force_eV_per_A": 0.059}, "notes_on_the_results": {"warnings": ["Spin–orbit coupling may close or invert GeSb₂Te₄'s gap, so its edges may be out by a few tenths of an eV.", "The comparison with measurements had no search of the whole zone, and took every spin–orbit shift from r²SCAN, so it doesn't test how the edges of GeSb₂Te₄ are found here."]}, "run_times": ["structure search with the learned potential PET-MAD and D3 (114 atoms): 157 s on 16 vCPUs (AMD EPYC).", "r²SCAN+rVV10 potentials and edges of a bulk crystal in our DFT code, 2 runs (6 to 7 atoms): 11 to 18 s each on 16 vCPUs (AMD EPYC, Intel Xeon).", "HSE06 band edges of a bulk crystal in our DFT code, 2 runs (6 to 7 atoms): 9 to 31 s each on 16 vCPUs (AMD EPYC).", "r²SCAN+rVV10 relaxation of a slab in our DFT code, 3 runs (42 to 114 atoms): 42 to 1,318 s each on 16 vCPUs (AMD EPYC, Intel Xeon).", "r²SCAN+rVV10 single point of a slab in our DFT code, 3 runs (42 to 114 atoms): 22 to 196 s each on 16 vCPUs (AMD EPYC, Intel Xeon).", "HSE06 band edges of YOF, at listed points and over the zone, in our DFT code (6 atoms): 13 s on 16 vCPUs (AMD EPYC).", "HSE06 band edges of GeSb₂Te₄, at listed points and over the zone, in our DFT code (7 atoms): 35 s on 16 vCPUs (Intel Xeon).", "HSE06 band edges of GeSb₂Te₄ over the zone, without and with spin–orbit coupling, each started from r²SCAN, in our DFT code (7 atoms): 131 s on 16 vCPUs (Intel Xeon)."]}